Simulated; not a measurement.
{"formula": "CaPaO2N", "space_group": "I4/mcm", "property": "effective masses", "method": {"name": "r²SCAN without spin–orbit coupling or phonons, as the bare bands' conductivity masses, averaged over each edge's carriers at 300 K", "program": "The DFT code and BoltzTraP2 26.3.1"}, "notes": ["A carrier's mass is the harmonic mean over directions.", "The distance to the next band is the least at one k-point, among the states within 0.1 eV of the edge.", "In reality an actinide's 5f bands are much changed by spin–orbit coupling and by correlation, which are left out, so the figures for any edge that is made of them are only a rough guide.", "Coordinates of k are in the reciprocal axes of the conventional cell.", "The remaining notes are on the crystal's structure and ground state.", "Few compounds of Pa have been made, so a missing competing phase is likelier than usual.", "Where empty 5f levels set the gap, that in r²SCAN can be far narrower than a hybrid functional's, and we haven't tested it against measurement.", "With spin–orbit coupling a gap in r²SCAN is usually too narrow, so it needn't be nearer the real one than the gap without."], "caution": "Some of these results are doubtful; see the notes after them.", "structure": {"cell": {"a": 5.951, "c": 8.594}, "sites": [["Ca", "4b", 0, 0.5, 0.25], ["Pa", "4c", 0, 0, 0], ["O", "8h", 0.1597, 0.6597, 0], ["N", "4a", 0, 0, 0.25]], "relaxed_in": "r²SCAN", "starting_structure": "a guess, made by putting other elements into a known structure and scaling its cell"}, "values": {"electron_mass_mₑ": 3.4, "electron_masses_by_direction_mₑ": {"in the ab plane": 2.6, "along c": 9.3}, "electron_density_of_states_mass_mₑ": 4.9, "effective_density_of_conduction_states_at_300_K_per_cm3": 2.7e+20, "conduction_bottom_at": "near k = (0, 0, 0.67)", "distance_to_the_next_conduction_band_eV": 0.17, "hole_mass_mₑ": 0.98, "hole_masses_by_direction_mₑ": {"in the ab plane": 4.4, "along c": 0.38}, "hole_density_of_states_mass_mₑ": 1.8, "effective_density_of_valence_states_at_300_K_per_cm3": 6.3e+19, "valence_top_at": "Γ", "distance_to_the_next_valence_band_eV": 1.33}, "ground_state": {"method": "r²SCAN", "program": "dft", "energy_above_hull_meV_per_atom": 185, "magnetic_order": "none"}, "notes_on_the_results": {"on_the_method": {"known_error": "We have no test on bands as narrow as its electrons', whose masses depend strongly on the functional, and whose real carriers often hop as small polarons."}}, "run_times": {"this_property": ["r²SCAN single point with band energies (10 atoms, 75 k-points, bands at 40 k-points): 10 s on 4 vCPUs (Intel Xeon).", "r²SCAN single point with band energies, 5 runs (10 atoms, 75 k-points): from 6 s (bands at 171 k-points) to 15 s (bands at 252 k-points) on 16 vCPUs, summing to 53 s.", "BoltzTraP2, band interpolation and Boltzmann transport (10 atoms, 4 bands, 638 irreducible k-points): 18 s on 4 vCPUs (AMD EPYC).", "Together these used 16 vCPU-minutes."]}}